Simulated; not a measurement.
{"formula": "Ba9SrTi10O30", "space_group": "P4", "property": "relaxed structure and ground state", "method": {"name": "BLYP", "program": "dft", "in_general": "The crystal is relaxed with density functional theory in a plane-wave PAW code, using BLYP, a GGA functional, with spin. DFT starts from a learned potential's guess (PET-MAD or PET-OMat) where that lies near the starting structure, and from the starting structure too where the guess goes far. A few collinear magnetic orders are tried wherever a moment survives, and the relaxation keeps the starting symmetry unless such an order lowers it. All this is at 0 K, for perfectly ordered crystals, without zero-point energy, spin–orbit coupling, a Hubbard U or long-range dispersion forces.", "caveats": ["The real crystal has Ba and Sr at random. This is an ordered model of it, in a supercell of ten formula units."]}, "values": {"volume_Å3_per_atom": 14.42, "density_g_per_cm3": 5.25, "formation_energy_eV_per_atom": -3.216, "band_gap_eV": 1.87, "magnetic_order": "none"}, "structure": {"cell": {"a": 8.827, "c": 9.256}, "sites": [["Ba", "1a", 0, 0, 0], ["Ba", "4d", 0.2003, 0.4009, -0.0071], ["Ba", "4d", 0.1987, 0.3995, 0.498], ["Sr", "1a", 0, 0, 0.4688], ["Ti", "1b", 0.5, 0.5, 0.2487], ["Ti", "1b", 0.5, 0.5, 0.7417], ["Ti", "4d", 0.1008, 0.6991, 0.2478], ["Ti", "4d", 0.0981, 0.7045, 0.7434], ["O", "1b", 0.5, 0.5, 0.0554], ["O", "1b", 0.5, 0.5, 0.5491], ["O", "2c", 0, 0.5, 0.2885], ["O", "2c", 0, 0.5, 0.7744], ["O", "4d", 0.0994, 0.1982, 0.2848], ["O", "4d", 0.0993, 0.2004, 0.7896], ["O", "4d", 0.1004, 0.6972, 0.0549], ["O", "4d", 0.0965, 0.7139, 0.5509], ["O", "4d", 0.2999, 0.6003, 0.2866], ["O", "4d", 0.3001, 0.6017, 0.779]], "relaxed_in": "BLYP", "starting_structure": "a guess, made by putting Sr on some of the Ba sites of a supercell of BaTiO3", "before_relaxation": {"space_group": "P4", "cell": {"a": 8.901, "c": 8.027}, "sites": [["Ba", "1a", 0, 0, 0], ["Ba", "4d", 0.2, 0.4, 0], ["Ba", "4d", 0.2, 0.4, 0.5], ["Sr", "1a", 0, 0, 0.5], ["Ti", "1b", 0.5, 0.5, 0.239], ["Ti", "1b", 0.5, 0.5, 0.739], ["Ti", "4d", 0.1, 0.7, 0.239], ["Ti", "4d", 0.1, 0.7, 0.739], ["O", "1b", 0.5, 0.5, 0.0105], ["O", "1b", 0.5, 0.5, 0.5105], ["O", "2c", 0, 0.5, 0.256], ["O", "2c", 0, 0.5, 0.756], ["O", "4d", 0.1, 0.2, 0.256], ["O", "4d", 0.1, 0.2, 0.756], ["O", "4d", 0.1, 0.7, 0.0105], ["O", "4d", 0.1, 0.7, 0.5105], ["O", "4d", 0.3, 0.6, 0.256], ["O", "4d", 0.3, 0.6, 0.756]]}}, "notes_on_the_results": {"notes": ["Relaxed Ba₉SrTi₁₀O₃₀: space group P4, 50 atoms in the primitive cell, 14.42 Å³ per atom, 5.25 g/cm³", "Neighbours: Ba1 and Ba2 have 12 O (8 at 2.73 to 2.86 and 4 at 3.28 to 3.37 Å) [BaO₁₂ cuboctahedron]. Ba3 has 12 O at 2.76 to 3.34 Å [BaO₁₂ cuboctahedron]. Sr has 8 O (4 at 2.59 and 4 at 2.77 Å). Ti1 and Ti2 have 5 O (1 at 1.78 to 1.79 and 4 at 2.01 Å) [TiO₅ square pyramid]. Ti3 and Ti4 have 5 O at 1.78 to 2.03 Å [TiO₅ square pyramid]. O1, O2 and O7 have 1 Ti at 1.78 to 1.79 Å and 4 Ba at 2.82 to 2.86 Å. O3, O4, O9 and O10 have 2 Ti at 1.99 to 2.03 Å (158 to 164° apart) and 4 Ba (2 at 2.76 to 2.83 and 2 at 3.23 to 3.37 Å). O5 has 2 Ti at 2.01 and 2.02 Å (160° apart), 1 Sr at 2.59 Å and 3 Ba (1 at 2.80, 1 at 3.28 and 1 at 3.36 Å). O6 has 2 Ti at 1.98 and 2.00 Å (155° apart) and 3 Ba (1 at 2.73, 1 at 2.77 and 1 at 3.34 Å). O8 has 1 Ti at 1.78 Å, 1 Sr at 2.77 Å and 3 Ba (2 at 2.83 and 1 at 2.96 Å). The shortest Sr–Ti distance is 3.47 Å, Ba–Ti 3.59 Å, Ti–Ti 3.89 Å, Ba–Ba 3.93 Å and Ba–Sr 3.95 Å.", "DFT ends in this structure from a learned potential's guess, which lay near the starting structure.", "Formation energy: −3.216 eV per atom, from bcc Ba (space group Im-3m), fcc Sr (space group Fm-3m), hcp Ti (space group P6_3/mmc) and O₂ molecules.", "Magnetism: no moments survive from a start with parallel spins.", "Band gap (BLYP): 1.87 eV. Whether it is direct is left open, since the calculated cell is nearly 10 copies of a smaller one, whose bands it folds together."]}, "run_times": {"this_calculation": ["The learned potential PET-MAD, first guess at the structure, which DFT may not use (50 atoms): 13 s on 4 vCPUs (AMD EPYC).", "BLYP single point, 2 runs (50 atoms): 13 s (54 k-points) and 56 s (3×3×3 k-mesh, spin-polarised) on 16 vCPUs.", "BLYP relaxation, 2 runs (50 atoms, 3×3×3 k-mesh): 22 s (2 steps) and 3.2 min (21 steps) on 16 vCPUs (AMD EPYC).", "BLYP single point with band energies, 3 runs (50 atoms, 3×3×3 k-mesh): from 29 s (bands at 15 k-points) to 62 s (bands at 33 k-points) on 16 vCPUs (AMD EPYC), summing to 2.2 min.", "Together these used 1.9 vCPU-hours."]}}